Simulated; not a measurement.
{"subject": "Diffusion of B along the coincidence interface of Ru(0001) with Si-terminated 3C-SiC(111)", "series": ["Solutes and the host's own atoms diffusing along the coincidence interface of Ru(0001) with Si-terminated 3C-SiC(111), in which the moving element changes", "Diffusion of B along interfaces of Ru (hcp), in which the liner or cap changes"], "method": "Plane-wave PAW r²SCAN, at a cutoff of 450 eV, with no spin–orbit coupling, zero-point energy, tunnelling or entropy. The periodic cell has 156 sites and one defect, 9.4 Å from its images. Its size is fixed, as are the atoms at its second interface, 14.8 Å away through the Ru and 10.3 Å on the other side. The perfect crystal's cell has 96 sites, and meshes that are about as dense. A learned potential proposed the defect's forms and the hops between them, some of several atoms at once, from 4.5 Å into the Ru, where heights are negative, to 1.0 Å beyond the interface. The guest wasn't tried on the sites of the SiC or inside that, where it may lie lower. An optimiser of ours then relaxed on r²SCAN's forces the forms that might be lowest, and the forms and saddles of the lowest routes, aiming at 0.03 eV/Å, on 6 k-points and with a Gaussian smearing of 0.25 eV. Those runs had no spin. Hops in which atoms pass from site to site in a ring round the cell were left out. Each relaxed hop was traced from end to end, in steps that move no atom by more than about 1 Å, so a short one may have no points but its ends and its top. No frequencies were calculated. Each energy is a single point on 31 k-points, with a search for lower electronic states, extrapolated from a smearing of 0.15 eV. There the program solves a few k-points and interpolates to the rest, and the search's trials take a coarser mesh. The other methods are such single points on r²SCAN's deciding structures, on 31 k-points, scaled to their own volume of Ru: PBEsol (390 eV, lengths × 0.9954) and RPBE (390 eV, lengths × 1.0116). Lengths, charges and moments are r²SCAN's. A route is a chain of hops that carries B on without end, at least partly along the named direction, and its migration barrier is its highest point over that defect's lowest form. Each activation energy counts from the lowest state in its own cell, so where the interface binds the mover it can have a higher one than the crystal and still carry more. An activation energy adds the cost of forming that defect from the lowest state of B in the same cell, with the host's atoms taken from or given to the perfect crystal. B was made to travel only as an interstitial.", "known_errors": "In random cases without a gap, a second search, twice as hard and on another potential, changed the easiest direction's value by 0.03 eV on average (2% of the mean value), and by over 0.1 eV in 4 of 32, and the other direction's by 0.02 eV on average (1% of the mean value), and by over 0.1 eV in 3 of 32. In tests, mostly of metals' grain boundaries, a new search in a cell of about twice the area changed the easiest direction's value by 0.15 eV on average (8% of the mean value), and by over 0.1 eV in 7 of 12, and the other direction's by 0.13 eV on average (6% of the mean value), and by over 0.1 eV in 3 of 11. One ordered boundary or interface at 0 K isn't a real one, which is more disordered and has many routes.", "lab_check": "This sort missed its lab check, of activation energies along wires' interfaces. Differences between liners or caps were off by 0.39 eV, or 128% of their measured size. Real liners and caps are often amorphous, and ours are crystals.", "clean_interface": {"method": "r²SCAN", "surface_cells_of_wire_and_partner": [4, 3], "angle_between_their_shortest_lattice_vectors_deg": 30.0, "wire_strain_percent": 0, "partner_principal_strains_percent": [1.4, 1.4], "wire_thickness_A": 14.8, "partner_thickness_A": 10.3, "wire_atoms_in_a_full_layer": 12, "wire_atoms_added_at_the_interface": 0, "wires_outer_layers": [{"atoms": 12, "spacing_from_the_partners_first_layer_A": 2.27}], "pairs_across_the_interface": {"Ru-C": {"shortest_A": 2.71}, "Ru-Si": {"shortest_A": 2.44, "within_3.08_A": {"pairs_per_nm2": 23.7, "mean_A": 2.65}}}, "work_of_separation_J_m2": 4.11, "work_of_parting_one_layer_within_the_wire_J_m2": 5.15, "found_by": "learned potentials' searches over translations and the number of the wire's atoms, with the lowest forms relaxed in r²SCAN. The orientation and termination were chosen, and the interface was kept sharp."}, "in_the_perfect_crystal": [{"defect": "B on a site", "searched": {"PET-MAD": {"starts": 5, "forms": 1}, "r²SCAN": {"forms": 1}}, "forms": [{"form": "A", "B": {"neighbours_A": {"Ru": [2.2, 2.2, 2.42, 2.43, 2.51, 2.52]}, "next_atom_beyond_those_A": 2.78, "Voronoi_volume_A3": 12.8, "from_the_nearest_Ru_site_A": 0.63, "Bader_charge_e": -0.16}, "over_the_lowest_form_eV": {"r²SCAN": 0.0}}], "lowest_form_over_the_lowest_state_of_B_here_eV": {"r²SCAN": 1.07, "PBEsol": 1.0, "RPBE": 1.1}}, {"defect": "B as an interstitial", "searched": {"PET-MAD": {"starts": 19, "forms": 2, "paths": 4}, "r²SCAN": {"forms": 1, "paths": 1}}, "forms": [{"form": "A", "B": {"neighbours_A": {"Ru": [2.01, 2.02, 2.02, 2.02, 2.02, 2.02]}, "next_atom_beyond_those_A": 3.33, "Voronoi_volume_A3": 8.2, "Bader_charge_e": -0.12}, "over_the_lowest_form_eV": {"r²SCAN": 0.0}}], "lowest_form_over_the_lowest_state_of_B_here_eV": {"r²SCAN": 0.0, "PBEsol": 0.0, "RPBE": 0.0}, "main_hops": [{"hop": 1, "between_forms": ["A", "A"], "atoms_that_move_A": [["B", 2.13]], "B_at_the_top": {"neighbours_A": {"Ru": [1.87, 1.87, 1.87]}, "next_atom_beyond_those_A": 2.62, "Voronoi_volume_A3": 9.5, "Bader_charge_e": 0.65}, "top_over_its_two_ends_eV": {"r²SCAN": [1.75, 1.75]}, "top_over_the_lowest_form_eV": {"r²SCAN": 1.75}}], "lowest_route_in_any_direction": {"hops_in_a_repeat": 2, "repeat_A": 4.26, "highest_hop": 1, "migration_barrier_eV": {"r²SCAN": 1.75, "PBEsol": 1.81, "RPBE": 1.67}}}], "at_the_interface": [{"defect": "B on a site", "searched": {"PET-OMAD": {"starts": 20, "forms": 6}, "r²SCAN": {"forms": 3}}, "forms": [{"form": "A", "B": {"height_A": -1.56, "neighbours_A": {"Ru": [2.13, 2.15, 2.18, 2.25]}, "next_atom_beyond_those_A": 2.68, "Voronoi_volume_A3": 13.0, "from_the_nearest_Ru_site_A": 0.7, "Bader_charge_e": -0.14}, "over_the_lowest_form_eV": {"r²SCAN": 0.0}}], "lowest_form_over_the_lowest_state_of_B_here_eV": {"r²SCAN": 1.46, "PBEsol": 1.58, "RPBE": 1.44}}, {"defect": "B as an interstitial", "searched": {"PET-MAD": {"starts": 74, "forms": 24, "paths": 1391}, "r²SCAN": {"forms": 11, "paths": 5, "further_tops_looked_at": 65}}, "forms": [{"form": "A", "B": {"height_A": 0.23, "neighbours_A": {"C": [1.59], "Ru": [2.11, 2.12, 2.12], "Si": [2.12, 2.12, 2.12]}, "next_atom_beyond_those_A": 3.43, "Voronoi_volume_A3": 8.6, "Bader_charge_e": 0.25}, "over_the_lowest_form_eV": {"r²SCAN": 0.0}}, {"form": "B", "B": {"height_A": 0.28, "neighbours_A": {"C": [1.56], "Si": [2.12, 2.12, 2.12], "Ru": [2.13, 2.13, 2.13]}, "next_atom_beyond_those_A": 3.42, "Voronoi_volume_A3": 8.6, "Bader_charge_e": 0.29}, "over_the_lowest_form_eV": {"r²SCAN": 0.09}}, {"form": "C", "B": {"height_A": -1.97, "neighbours_A": {"Ru": [1.99, 2.02, 2.03, 2.04, 2.05, 2.23]}, "next_atom_beyond_those_A": 3.13, "Voronoi_volume_A3": 8.9, "Bader_charge_e": -0.07}, "over_the_lowest_form_eV": {"r²SCAN": 0.78}}], "lowest_form_over_the_lowest_state_of_B_here_eV": {"r²SCAN": 0.0, "PBEsol": 0.0, "RPBE": 0.0}, "main_hops": [{"hop": 1, "between_forms": ["C", "C"], "atoms_that_move_A": [["B", 2.35]], "B_at_the_top": {"height_A": -2.02, "neighbours_A": {"Ru": [1.89, 1.9, 2.21, 2.31, 2.34, 2.34]}, "next_atom_beyond_those_A": 2.77, "Voronoi_volume_A3": 9.8, "Bader_charge_e": 0.12}, "top_over_its_two_ends_eV": {"r²SCAN": [0.71, 0.71]}, "top_over_the_lowest_form_eV": {"r²SCAN": 1.49}}, {"hop": 2, "between_forms": ["C", "C"], "atoms_that_move_A": [["B", 3.06]], "B_at_the_top": {"height_A": -1.87, "neighbours_A": {"Ru": [1.89, 1.91, 2.21, 2.3, 2.3, 2.42]}, "next_atom_beyond_those_A": 2.8, "Voronoi_volume_A3": 10.0, "Bader_charge_e": 0.1}, "top_over_its_two_ends_eV": {"r²SCAN": [1.37, 1.37]}, "top_over_the_lowest_form_eV": {"r²SCAN": 2.15}}], "lowest_route_along_[2-1-10]": {"hops_in_a_repeat": 2, "repeat_A": {"[2-1-10]": 5.41, "[01-10]": 0.0}, "highest_hop": 2, "migration_barrier_eV": {"r²SCAN": 2.15, "PBEsol": 2.31, "RPBE": 1.98}}, "lowest_route_along_[01-10]": {"hops_in_a_repeat": 2, "repeat_A": {"[2-1-10]": 2.7, "[01-10]": 4.68}, "highest_hop": 2, "migration_barrier_eV": {"r²SCAN": 2.15, "PBEsol": 2.31, "RPBE": 1.98}}}], "result": {"in the perfect crystal": {"carried_in_r²SCAN_by": "B as an interstitial", "activation_energy_eV": {"r²SCAN": 1.75, "PBEsol": 1.81, "RPBE": 1.67}}, "along [2-1-10]": {"carried_in_r²SCAN_by": "B as an interstitial", "activation_energy_eV": {"r²SCAN": 2.15, "PBEsol": 2.31, "RPBE": 1.98}}, "along [01-10]": {"carried_in_r²SCAN_by": "B as an interstitial", "activation_energy_eV": {"r²SCAN": 2.15, "PBEsol": 2.31, "RPBE": 1.98}}, "segregation_energy_eV_negative_if_bound": {"r²SCAN": -1.45, "PBEsol": -1.56, "RPBE": -1.3}, "easiest_top_over_the_lowest_state_in_the_perfect_crystal_eV": {"r²SCAN": 0.7, "PBEsol": 0.75, "RPBE": 0.69}, "easiest_direction_less_the_perfect_crystal_eV": {"r²SCAN": 0.4, "PBEsol": 0.5, "RPBE": 0.32}, "agreement": "The methods agree on the sign. In r²SCAN, PBEsol and RPBE the activation energy is higher along the interface. They span 0.18 eV, or 36% of the largest.", "with_the_segregation_energy_counted": {"about": "That difference plus the segregation energy is the change in the activation energy of the flux of B, while it's dilute and in equilibrium with the perfect crystal. A strongly bound one soon fills its sites, and then gains less.", "easiest_direction_less_the_perfect_crystal_eV": {"r²SCAN": -1.05, "PBEsol": -1.06, "RPBE": -0.98}, "agreement": "The methods agree on the sign. In r²SCAN, PBEsol and RPBE that flux has a lower activation energy along the interface. They span 0.08 eV, or 8% of the largest."}, "log10_rates": {"about": "The common logarithm of (kT/h) exp(−E/kT), per second, with that activation energy as E. The prefactor is assumed, and entropies and correlation are left out, so it may be off by a few powers of ten.", "at_100_C": {"easiest direction": {"r²SCAN": -16.1, "PBEsol": -18.3, "RPBE": -13.9, "spread": 4.4}, "perfect crystal": {"r²SCAN": -10.7, "PBEsol": -11.6, "RPBE": -9.7, "spread": 1.9}}, "at_400_C": {"easiest direction": {"r²SCAN": -2.9, "PBEsol": -4.1, "RPBE": -1.7, "spread": 2.4}, "perfect crystal": {"r²SCAN": 0.0, "PBEsol": -0.4, "RPBE": 0.6, "spread": 1.0}}}}, "structures": {"of": "B as an interstitial, at the interface, relaxed in r²SCAN", "cell_A": [[8.1126, 4.6838, 0.0], [-8.1126, 4.6838, 0.0], [0.0, 0.0, 25.0647]], "interface_at_z_A": 12.53, "symbols": "Ru Ru Ru Ru Si Si Si C C C Ru Ru Ru Ru Si Si Si C C C Ru Ru Ru Ru Si Si Si C C C Ru Ru Ru Ru Ru Ru Ru Ru Ru Ru Ru Ru Ru Ru Ru Ru Ru Ru Ru Ru Ru Ru Ru Ru Si Si Si C C C Si Si Si C C C Si Si Si C C C Ru Ru Ru Ru Ru Ru Ru Ru Ru Ru Ru Ru Ru Ru Ru Ru Ru Ru Ru Ru Ru Ru Ru Ru Si Si Si C C C Si Si Si C C C Si Si Si C C C Ru Ru Ru Ru Ru Ru Ru Ru Ru Ru Ru Ru Ru Ru Ru Ru Ru Ru Ru Ru Ru Ru Ru Ru Si Si Si C C C Si Si Si C C C Si Si Si C C C B", "lowest_form_A": [[-0.41, 3.94, 23.75], [0.94, 1.61, 23.8], [3.64, 1.61, 23.75], [2.3, 3.95, 23.75], [2.74, 1.61, 21.24], [0.05, 0.05, 21.24], [0.04, 3.16, 21.24], [-1.76, 3.17, 21.89], [0.94, 1.61, 21.71], [3.65, 0.05, 21.92], [-3.11, 8.63, 23.75], [-1.76, 6.29, 23.8], [0.94, 6.29, 23.75], [-0.4, 8.64, 23.75], [0.03, 6.3, 21.24], [-2.66, 4.74, 21.24], [-2.66, 7.84, 21.24], [-4.46, 7.85, 21.89], [-1.76, 6.29, 21.71], [0.94, 4.73, 21.92], [2.3, 8.63, 23.75], [3.65, 6.29, 23.8], [6.34, 6.29, 23.75], [5.0, 8.64, 23.75], [5.44, 6.3, 21.24], [2.75, 4.74, 21.24], [2.75, 7.84, 21.24], [0.94, 7.85, 21.89], [3.65, 6.29, 21.71], [6.35, 4.73, 21.92], [0.95, 0.04, 0.77], [-0.42, 2.39, 0.76], [2.3, 2.4, 0.76], [3.65, 0.05, 0.76], [-0.41, 3.95, 2.89], [0.94, 1.61, 2.9], [3.65, 1.61, 2.89], [2.3, 3.95, 2.89], [-0.41, 2.39, 5.03], [0.94, 0.04, 5.03], [3.65, 0.05, 5.03], [2.3, 2.39, 5.03], [0.94, 1.61, 7.16], [-0.42, 3.96, 7.18], [2.3, 3.94, 7.17], [3.65, 1.61, 7.17], [-0.4, 2.39, 9.28], [0.94, 0.06, 9.3], [3.65, 0.05, 9.26], [2.28, 2.38, 9.28], [0.9, 1.62, 11.43], [-0.39, 3.92, 11.35], [2.31, 3.98, 11.35], [3.6, 1.64, 11.38], [2.75, 1.75, 13.67], [-2.54, 4.65, 13.67], [0.02, 3.22, 13.65], [-1.74, 3.14, 14.39], [0.94, 1.61, 14.22], [3.65, 0.05, 14.36], [3.65, 0.05, 16.22], [-1.76, 3.16, 16.25], [0.94, 1.61, 16.18], [-0.84, 1.6, 16.84], [1.84, 0.06, 16.82], [1.84, 3.16, 16.84], [1.84, 3.16, 18.72], [-0.85, 1.61, 18.73], [1.84, 0.05, 18.72], [0.03, 0.03, 19.34], [0.03, 3.19, 19.34], [2.76, 1.6, 19.34], [-1.76, 4.72, 0.76], [-3.12, 7.08, 0.76], [-0.4, 7.08, 0.76], [0.94, 4.73, 0.77], [-3.11, 8.63, 2.89], [-1.76, 6.29, 2.9], [0.94, 6.29, 2.89], [-0.41, 8.64, 2.89], [-3.12, 7.08, 5.03], [-1.76, 4.73, 5.03], [0.94, 4.73, 5.04], [-0.4, 7.08, 5.03], [-1.76, 6.29, 7.16], [-3.12, 8.63, 7.18], [-0.4, 8.63, 7.18], [0.95, 6.3, 7.17], [-3.1, 7.07, 9.3], [-1.76, 4.75, 9.28], [0.94, 4.73, 9.27], [-0.41, 7.06, 9.28], [-1.73, 6.32, 11.43], [-3.09, 8.61, 11.35], [-0.4, 8.67, 11.35], [0.91, 6.29, 11.35], [0.1, 6.28, 13.65], [-5.4, 9.37, 13.65], [-2.68, 7.91, 13.65], [-4.45, 7.88, 14.39], [-1.76, 6.29, 14.22], [0.94, 4.73, 14.38], [0.94, 4.73, 16.24], [-4.46, 7.86, 16.25], [-1.76, 6.29, 16.18], [-3.55, 6.29, 16.82], [-0.87, 4.74, 16.84], [-0.87, 7.84, 16.84], [-0.87, 7.84, 18.73], [-3.56, 6.29, 18.72], [-0.86, 4.74, 18.72], [-2.68, 4.72, 19.34], [-2.67, 7.87, 19.34], [0.06, 6.29, 19.34], [3.65, 4.72, 0.77], [2.28, 7.08, 0.76], [5.01, 7.08, 0.76], [6.35, 4.73, 0.77], [2.3, 8.63, 2.89], [3.65, 6.29, 2.9], [6.35, 6.29, 2.89], [5.0, 8.64, 2.89], [2.29, 7.07, 5.03], [3.65, 4.72, 5.03], [6.35, 4.73, 5.04], [5.0, 7.07, 5.03], [3.65, 6.29, 7.16], [2.29, 8.64, 7.17], [5.0, 8.63, 7.17], [6.36, 6.3, 7.18], [2.31, 7.06, 9.28], [3.64, 4.74, 9.28], [6.35, 4.73, 9.28], [4.99, 7.06, 9.3], [3.66, 6.25, 11.43], [2.29, 8.58, 11.38], [5.05, 8.66, 11.38], [6.31, 6.29, 11.35], [5.51, 6.28, 13.65], [0.0, 9.37, 13.65], [2.62, 7.79, 13.67], [0.91, 7.85, 14.39], [3.64, 6.29, 14.22], [6.35, 4.73, 14.38], [6.35, 4.73, 16.24], [0.93, 7.85, 16.24], [3.64, 6.29, 16.18], [1.86, 6.29, 16.84], [4.54, 4.74, 16.84], [4.54, 7.84, 16.82], [4.54, 7.85, 18.72], [1.85, 6.29, 18.72], [4.54, 4.74, 18.73], [2.73, 4.72, 19.34], [2.74, 7.87, 19.34], [5.47, 6.29, 19.34], [3.65, 0.05, 12.77]], "top_of_the_easiest_route_A": [[-0.41, 3.94, 23.75], [0.94, 1.61, 23.8], [3.64, 1.61, 23.75], [2.3, 3.95, 23.75], [2.74, 1.61, 21.24], [0.05, 0.05, 21.24], [0.04, 3.16, 21.24], [-1.76, 3.17, 21.89], [0.94, 1.61, 21.71], [3.65, 0.05, 21.92], [-3.11, 8.63, 23.75], [-1.76, 6.29, 23.8], [0.94, 6.29, 23.75], [-0.4, 8.64, 23.75], [0.03, 6.3, 21.24], [-2.66, 4.74, 21.24], [-2.66, 7.84, 21.24], [-4.46, 7.85, 21.89], [-1.76, 6.29, 21.71], [0.94, 4.73, 21.92], [2.3, 8.63, 23.75], [3.65, 6.29, 23.8], [6.34, 6.29, 23.75], [5.0, 8.64, 23.75], [5.44, 6.3, 21.24], [2.75, 4.74, 21.24], [2.75, 7.84, 21.24], [0.94, 7.85, 21.89], [3.65, 6.29, 21.71], [6.35, 4.73, 21.92], [0.95, 0.03, 0.76], [-0.42, 2.38, 0.76], [2.31, 2.39, 0.76], [3.65, 0.04, 0.77], [-0.4, 3.93, 2.88], [0.96, 1.59, 2.9], [3.66, 1.59, 2.88], [2.31, 3.93, 2.89], [-0.39, 2.34, 5.01], [0.96, 0.01, 5.02], [3.67, 0.02, 5.04], [2.32, 2.36, 5.02], [0.99, 1.57, 7.19], [-0.43, 3.87, 7.09], [2.34, 3.89, 7.16], [3.67, 1.57, 7.18], [-0.35, 2.32, 9.28], [1.0, 0.0, 9.3], [3.7, -0.04, 9.26], [2.34, 2.34, 9.36], [1.03, 1.51, 11.5], [-0.3, 3.84, 11.34], [2.92, 3.62, 12.05], [3.77, 1.36, 11.37], [2.74, 1.61, 13.69], [-2.71, 4.72, 13.66], [0.0, 3.26, 13.67], [-1.78, 3.21, 14.38], [0.9, 1.64, 14.24], [3.63, 0.09, 14.38], [3.63, 0.08, 16.24], [-1.78, 3.2, 16.24], [0.92, 1.63, 16.18], [-0.87, 1.64, 16.84], [1.82, 0.09, 16.84], [1.82, 3.19, 16.83], [1.83, 3.18, 18.73], [-0.86, 1.63, 18.73], [1.83, 0.07, 18.73], [0.02, 0.05, 19.34], [0.02, 3.2, 19.34], [2.76, 1.62, 19.34], [-1.75, 4.71, 0.76], [-3.12, 7.07, 0.76], [-0.4, 7.07, 0.76], [0.95, 4.72, 0.77], [-3.1, 8.61, 2.88], [-1.75, 6.27, 2.89], [0.95, 6.27, 2.88], [-0.4, 8.62, 2.88], [-3.1, 7.04, 5.04], [-1.76, 4.7, 5.01], [0.96, 4.7, 5.03], [-0.4, 7.05, 5.01], [-1.73, 6.24, 7.16], [-3.09, 8.58, 7.18], [-0.37, 8.59, 7.16], [0.98, 6.3, 7.1], [-3.06, 6.99, 9.29], [-1.72, 4.66, 9.27], [0.86, 4.74, 9.07], [-0.36, 7.02, 9.27], [-1.66, 6.17, 11.44], [-2.88, 8.48, 11.34], [-0.28, 8.6, 11.35], [0.97, 6.22, 11.37], [0.08, 6.35, 13.66], [-5.45, 9.57, 13.9], [-2.68, 7.94, 13.68], [-4.5, 7.91, 14.32], [-1.78, 6.33, 14.23], [0.89, 4.79, 14.43], [0.9, 4.77, 16.28], [-4.5, 7.89, 16.22], [-1.78, 6.32, 16.18], [-3.57, 6.34, 16.82], [-0.9, 4.77, 16.86], [-0.88, 7.87, 16.84], [-0.87, 7.86, 18.73], [-3.57, 6.32, 18.72], [-0.88, 4.76, 18.74], [-2.69, 4.74, 19.34], [-2.68, 7.89, 19.34], [0.05, 6.31, 19.34], [3.66, 4.71, 0.76], [2.29, 7.07, 0.76], [5.01, 7.07, 0.76], [6.36, 4.72, 0.77], [2.31, 8.61, 2.88], [3.66, 6.27, 2.9], [6.36, 6.27, 2.88], [5.01, 8.61, 2.88], [2.33, 7.04, 5.01], [3.67, 4.69, 5.02], [6.37, 4.69, 5.04], [5.02, 7.04, 5.02], [3.68, 6.23, 7.17], [2.32, 8.59, 7.16], [5.03, 8.57, 7.16], [6.39, 6.25, 7.15], [2.36, 7.0, 9.27], [3.67, 4.67, 9.33], [6.42, 4.68, 9.26], [5.04, 6.97, 9.29], [3.73, 6.22, 11.46], [2.4, 8.49, 11.33], [5.12, 8.55, 11.34], [6.4, 6.2, 11.36], [5.5, 6.34, 13.67], [-0.02, 9.4, 13.67], [2.7, 7.95, 13.68], [0.92, 7.9, 14.38], [3.65, 6.4, 14.31], [6.33, 4.77, 14.38], [6.33, 4.76, 16.24], [0.92, 7.89, 16.24], [3.64, 6.35, 16.23], [1.84, 6.33, 16.85], [4.52, 4.77, 16.83], [4.54, 7.89, 16.86], [4.54, 7.87, 18.74], [1.84, 6.31, 18.74], [4.53, 4.75, 18.73], [2.72, 4.73, 19.34], [2.73, 7.89, 19.34], [5.46, 6.3, 19.34], [1.84, 4.31, 10.66]]}, "run_times": ["search for forms and paths on the learned potential PET-OMAD, 2 runs (156 atoms): 3 to 143 s each on 8 vCPUs (Intel Xeon).", "search for forms and paths on the learned potential PET-MAD (157 atoms): 5,635 s on 16 vCPUs (AMD EPYC).", "force constants on the learned potential PET-OMAD, from which DFT's optimiser starts, 2 runs (156 atoms): 29 to 43 s each on 8 vCPUs (AMD EPYC).", "r²SCAN relaxations of forms, paths and saddles in the DFT code, 17 runs (156 to 157 atoms): 19 to 166 s each on one H100.", "r²SCAN single point, with a search for lower electronic states, in the DFT code, 6 runs (156 to 157 atoms): 49 to 52 s each on one H100.", "PBEsol stresses of the perfect crystal, for its lattice, in the DFT code (2 atoms): 13 s on 16 vCPUs (AMD EPYC).", "PBEsol single point, with a search for lower electronic states, in the DFT code, 3 runs (156 to 157 atoms): 23 to 26 s each on one H100.", "RPBE stresses of the perfect crystal, for its lattice, in the DFT code (2 atoms): 13 s on 16 vCPUs (AMD EPYC).", "RPBE single point, with a search for lower electronic states, in the DFT code, 3 runs (156 to 157 atoms): 27 to 31 s each on one H100.", "force constants on the learned potential PET-MAD, from which DFT's optimiser starts, 10 runs (157 atoms): 47 to 122 s each on 8 vCPUs (AMD EPYC, Intel Xeon).", "search for forms and paths on the learned potential PET-MAD, 18 runs (96 to 157 atoms): 2 to 2,492 s each on 8 vCPUs (AMD EPYC, Intel Xeon).", "r²SCAN single point, with a search for lower electronic states, in the DFT code (156 atoms): 41 s on one H200.", "PBEsol single point, with a search for lower electronic states, in the DFT code (156 atoms): 254 s on 16 vCPUs (AMD EPYC).", "RPBE single point, with a search for lower electronic states, in the DFT code (156 atoms): 266 s on 16 vCPUs (AMD EPYC).", "r²SCAN relaxations of forms, paths and saddles in the DFT code, 3 runs (96 to 97 atoms): 165 to 523 s each on 8 vCPUs (AMD EPYC, Intel Xeon).", "r²SCAN single point, with a search for lower electronic states, in the DFT code, 4 runs (96 to 97 atoms): 660 to 737 s each on 8 vCPUs (AMD EPYC).", "PBEsol single point, with a search for lower electronic states, in the DFT code, 4 runs (96 to 97 atoms): 264 to 539 s each on 8 vCPUs (AMD EPYC, AMD EPYC 9755).", "RPBE single point, with a search for lower electronic states, in the DFT code, 4 runs (96 to 97 atoms): 291 to 776 s each on 8 vCPUs (AMD EPYC, AMD EPYC 9755, Intel Xeon)."]}